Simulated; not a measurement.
{"reaction": "NiCp2 + CH3CH2OH → Ni(CH3CH2O)Cp + CpH", "what": "Protolysis in the gas: the CH3CH2O of CH3CH2OH takes the place of Cp on Ni, and that leaves with its H.", "abbreviations": {"CpH": "cyclopentadiene, C5H6", "Cp": "cyclopentadienyl, C5H5"}, "about": "One reaction of two uncharged molecules in the gas. The first is a precursor for atomic layer or chemical vapour deposition, a fragment of one or the product of its earlier exchanges, and the other a co-reactant, etchant, by-product or radical that it may meet. Such reactions run where doses overlap, and are only analogues of those on a surface. The reaction was listed by rule, so the same pair may react faster in another way, and its molecules may never have been made. Each is taken as a monomer, though some, such as BH3 and many of Al's, dimerise. Formulas show which atoms are joined, and no multiple bonds.", "method": {"program": "PySCF 2.15.1, in Gaussian basis sets with density fitting. Elements beyond Kr have scalar-relativistic core potentials, and lighter ones no relativity.", "search": "The learned potential OrbMol-v2 searched each molecule's shapes, conformers and spins. It sought the path from random guesses with the bonds half made, and by drawing the free molecules together, and followed each saddle down on both sides. Isomers of one complex are taken to interconvert freely.", "structures": "The lowest few forms of each molecule and the lowest path's saddles were relaxed in ωB97X-D3(BJ), in def2-TZVP with def2-SVP on C and H. So were that path's intermediates, and the reactants' complex and the deepest one where the potential binds them by over 34 kJ/mol, in one whole spin. That functional also gave the harmonic vibrations (by finite differences), the dipoles, the Mayer bond orders and the Hirshfeld charges, whose free atoms are spherical, spin-restricted Hartree–Fock ones.", "energies": "Single points on those structures in def2-TZVPD, with no counterpoise correction. ωB97M-V is the main method, and each molecule has the spin that is lowest in it. Open shells are unrestricted, and so is a singlet saddle, pair's complex or molecule with a partly filled d shell, where ωB97X-D3(BJ) finds that lower. Those states were tested for stability only in that functional, from which the others start. The d⁰ molecules of Cr, Ru and Os were tested too, unless a doubt says otherwise, but are taken as open shells only where all four functionals prefer that by 8 kJ/mol or more, since exact exchange favours it. Other singlet molecules are restricted and untested. r²SCAN has no exact exchange, and usually puts barriers too low. Spin–orbit coupling is left out, but for the levels of free O, OH and halogen atoms, which are from separate first-order PBE0 runs in our DFT code.", "thermal_terms": "Ideal gases at 1 bar, of rigid rotors with unscaled harmonic vibrations, each in one conformer. The entropy of modes under about 100 cm⁻¹ is damped by Grimme's formula. All the methods share these terms.", "rates": "Transition-state theory from the free reactants over each saddle, with Eckart's tunnelling. That is in series with their meeting, as hard spheres 5 Å across, and with the products' parting, by detailed balance with such a meeting (or for a single product, with its falling apart at kT/h). They're forward rates, in the limit of high pressure, with any complex in a steady state. An error of 10 kJ/mol changes one eightfold at 300 °C. The shared entropies' error can be tenfold too, and isn't in the spread."}, "known_errors": ["Against measurements on small molecules, ωB97M-V missed three of our five marks. Its reaction enthalpies are off by 7 kJ/mol on average (8%) in 27 cases with no transition metal, which passed, and by 20 (24%) in 14 with one, which missed. Its 16 rates of abstraction are off threefold on average, which passed. Its 12 other rates are off twentyfold, and their changes between like cases by 106%, which missed. The worst are its only two of transition metals: Ti(NMe2)4 with NH3 is ten million times too slow, for no known reason, and Fe(CO)4 with H2, which changes spin, 20,000 times too fast. Its 20 activation energies are off by 7 kJ/mol (42%), which missed. In that order CCSD(T), which lacks that Ti case, is off by 6%, 16%, elevenfold, eightfold and 21%. Four more cases have no calculated rate. Nearly all the rates are of silanes and germanes, and none is of Mo, W, Ru, Rh or Ir, nor of an exchange between centres, a silylation, an addition to an oxo or a transfer of O.", "In 47 random cases with a rate, most of them small, a separate search from other random starts gave one over ten times higher in 1 (2%), by 300,000 times, and over ten times lower in 2.", "DFT refines only the potential's lowest saddle for a stage, unless that fails. "], "molecules": {"NiCp2": {"spin": "triplet", "other_spins_over_it_kJ_mol": {"singlet, as one determinant that mixes spins (⟨S²⟩ is 1.01 in ωB97M-V), so the pure spin's gap can be twice this": {"ωB97M-V": 43.0, "PW6B95-D3(BJ)": 38.5, "PBE0-D3(BJ)": 39.2, "r²SCAN-D4": 33.5}}, "reacting_bonds": ["Ni–C 2.19 Å, order 0.37; summed over that group's 5 donor atoms, 1.87"], "charges_e": ["Ni +0.23"], "dipole_D": 0.0, "symmetry_number": 10}, "CH3CH2OH": {"spin": "singlet", "reacting_bonds": ["H–O 0.96 Å, order 0.98"], "dipole_D": 1.66, "symmetry_number": 1}, "Ni(CH3CH2O)Cp": {"spin": "triplet", "reacting_bonds": ["Ni–O 1.74 Å, order 0.98"], "charges_e": ["Ni +0.30"], "dipole_D": 1.29, "symmetry_number": 1}, "CpH": {"spin": "singlet", "reacting_bonds": ["H–C 1.11 Å, order 0.92"], "dipole_D": 0.49, "symmetry_number": 2}}, "reaction_enthalpy_at_298_K_kJ_mol": {"ωB97M-V": 92.8, "PW6B95-D3(BJ)": 97.0, "PBE0-D3(BJ)": 91.8, "r²SCAN-D4": 91.9, "range": "5.2 kJ/mol, 6% of their mean size", "signs": "agree"}, "of_which_zero_point_kJ_mol": -1.2, "ωB97M-V_reaction_free_energy_at_1_bar_kJ_mol": {"100 °C": 80.2, "200 °C": 77.5, "300 °C": 75.0, "400 °C": 72.6}, "paths": [{"whole_spin": "triplet", "tries": 160, "path": "The lowest found. A lower one may exist.", "stages": [{"saddle_between": "the reactants' complex and the products' complex, by descents on the potential, whose saddle is like this one", "imaginary_mode_cm-1": "962i", "enthalpy_over_the_free_reactants_at_298_K_kJ_mol": {"ωB97M-V": 92.1, "PW6B95-D3(BJ)": 98.3, "PBE0-D3(BJ)": 81.8, "r²SCAN-D4": 77.7, "range": "20.6 kJ/mol, 24% of their mean size", "signs": "agree"}, "of_which_zero_point_kJ_mol": -8.9, "entropy_at_298_K_J_mol_K": -154.6, "parting": ["Ni–C 2.35 Å, order 0.31; summed over that group's 5 donor atoms, 0.63", "H–O 1.36 Å, order 0.28"], "forming": ["Ni–O 1.89 Å, order 0.59", "H–C 1.29 Å, order 0.59"], "charge_on_the_first_reactants_atoms_e": 0.09, "spin_on_them": 1.9, "structure_Å": "Ni 0.00 0.00 0.00; C -0.93 -3.12 -0.50; H -1.06 -3.68 -1.43; C 0.27 -2.75 0.05; H 1.27 -2.97 -0.35; C 0.01 -1.98 1.26; H 0.75 -1.65 1.99; C -1.37 -1.91 1.43; H -1.89 -1.42 2.26; C -2.01 -2.52 0.27; H -3.03 -2.92 0.31; C 1.89 0.61 -0.95; H 2.33 0.08 -1.79; C 0.98 1.70 -1.03; H 0.59 2.14 -1.94; C 0.63 2.08 0.30; H -0.07 2.87 0.58; C 1.35 1.24 1.20; H 1.29 1.27 2.29; C 2.13 0.34 0.43; H 2.78 -0.45 0.82; C -1.23 -0.46 -3.15; H -1.50 -0.11 -4.16; H -1.43 -1.55 -3.10; H -0.15 -0.32 -3.01; C -2.02 0.28 -2.08; H -1.83 1.37 -2.16; H -3.10 0.14 -2.26; O -1.71 -0.15 -0.78; H -2.06 -1.41 -0.37"}], "lowest_complexes_found": [{"what": "the products' complex", "enthalpy_over_the_free_reactants_at_298_K_kJ_mol": {"ωB97M-V": 53.9, "PW6B95-D3(BJ)": 63.1, "PBE0-D3(BJ)": 56.8, "r²SCAN-D4": 51.8, "range": "11.3 kJ/mol, 20% of their mean size", "signs": "agree"}, "entropy_at_298_K_J_mol_K": -140.2, "parting": ["Ni–C 2.52 Å, order 0.20; summed over that group's 5 donor atoms, 0.39", "H–O 5.02 Å, order 0.00"], "forming": ["Ni–O 1.81 Å, order 0.88", "H–C 1.11 Å, order 0.91"], "charge_on_the_first_reactants_atoms_e": 0.24, "spin_on_them": 1.8}]}], "rates": {"°C": [100, 200, 300, 400], "log10_rate_constant_cm3_per_molecule_and_s": {"ωB97M-V": [-27.7, -24.9, -23.0, -21.7], "PW6B95-D3(BJ)": [-28.3, -25.3, -23.4, -22.0], "PBE0-D3(BJ)": [-26.0, -23.5, -21.9, -20.7], "r²SCAN-D4": [-25.5, -23.1, -21.5, -20.4], "range": [2.8, 2.2, 1.9, 1.6]}, "ωB97M-V_log10_chance_per_collision": [-18.3, -15.5, -13.6, -12.3], "ωB97M-V_limited_at_300_°C_by": "a saddle", "ωB97M-V_tunnelling_factor_at_the_highest_saddle": [0.62, 0.65, 0.68, 0.7]}, "run_times": ["search over shapes, conformers and spins, with the learned potential OrbMol-v2, 4 runs (9 to 21 atoms): 20 to 137 s each on 4 vCPUs (AMD EPYC, Intel Xeon).", "ωB97X-D3(BJ) relaxations and vibrations, and single points in four functionals, in PySCF, 2 runs (19 to 21 atoms): 3,654 to 5,911 s each on 8 vCPUs (AMD EPYC, Intel Xeon).", "ωB97X-D3(BJ) relaxations and vibrations, and single points in four functionals, in PySCF, 2 runs (9 to 11 atoms): 112 to 154 s each on 4 vCPUs (AMD EPYC, Intel Xeon).", "search for a reaction's path, with the learned potential OrbMol-v2, 2 runs (30 atoms): 890 to 1,545 s each on 16 vCPUs (AMD EPYC, Intel Xeon).", "ωB97X-D3(BJ) saddle search and vibrations, and single points in four functionals, in PySCF (30 atoms): 7,328 s on 16 vCPUs (AMD EPYC).", "ωB97X-D3(BJ) relaxation of a complex, its vibrations, and single points in four functionals, in PySCF (30 atoms): 7,339 s on 16 vCPUs (Intel Xeon)."]}